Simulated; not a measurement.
{"series": "Wet etching by two HF, with 3 further water molecules: Si–NHSiH₃, with NH₂ or CH₃ on the centre", "what_changes": "the number of CH₃ groups on the centre", "about": "These values are gathered from the members' own records, and the series may have further members that aren't given here. A pair of members is compared in the methods that have both. The methods disagree on it if two put it in opposite orders, each by more than any stated margin, and it's otherwise too close to tell if one is within that margin. Signs are counted likewise. A percentage is null where the mean size is within the margin. Agreement between methods doesn't show that they're right.", "quantities": [{"quantity": "the free-energy barrier at 25 °C, in kJ/mol, as the largest rise from the separate reactants, their complex or an intermediate", "methods_and_checks": ["Each cluster is a free molecule, whose name gives the bond that breaks after a dash, or as atoms 1 and 2 of its SMILES, and one step's rate isn't a film's etch rate. The functionals' values are def2-TZVPD single points by PySCF 2.15.1, in SMD water unless another continuum is named, on B3LYP-D4's structures, which a learned potential proposed, and with B3LYP-D4's vibrations. Any CCSD(T) is Psi4 1.11's DLPNO, with MP2's correction to the basis limit and ωB97M-V's solvation. The separate reactants are the cluster alone, and the etchant with its waters, each at 1 mol/L but for water, which is pure. Every method's barrier is along the path whose top is the lowest found by ωB97M-V, though it may start from a minimum beside that path, and every method's highest free energy is on that same path, which needn't be the lowest by the other methods. These calculations missed their check against measurements. ωB97M-V's barriers are 13 kJ/mol (17%) off on average for molecules in water, and order 49 of 53 clearly different pairs rightly, but its differences are about as far off as the measured ones are large. Against films' etch rates it's 27 kJ/mol (30%) off for Si, Ge and their compounds, and 44 (54%) too low for metals' oxides. It orders only 24 of 35 clear pairs of films rightly, and wrongly makes nitride faster than silica in dilute HF, and Ge slower than Si in H₂O₂.", "The etchant's parts start together, and the cost of bringing them together from a dilute bath is left out."]}, {"quantity": "the path's highest free energy above the separate reactants at 25 °C, in kJ/mol", "methods_and_checks": ["Each cluster is a free molecule, whose name gives the bond that breaks after a dash, or as atoms 1 and 2 of its SMILES, and one step's rate isn't a film's etch rate. The functionals' values are def2-TZVPD single points by PySCF 2.15.1, in SMD water unless another continuum is named, on B3LYP-D4's structures, which a learned potential proposed, and with B3LYP-D4's vibrations. Any CCSD(T) is Psi4 1.11's DLPNO, with MP2's correction to the basis limit and ωB97M-V's solvation. The separate reactants are the cluster alone, and the etchant with its waters, each at 1 mol/L but for water, which is pure. Every method's barrier is along the path whose top is the lowest found by ωB97M-V, though it may start from a minimum beside that path, and every method's highest free energy is on that same path, which needn't be the lowest by the other methods. These calculations missed their check against measurements. ωB97M-V's barriers are 13 kJ/mol (17%) off on average for molecules in water, and order 49 of 53 clearly different pairs rightly, but its differences are about as far off as the measured ones are large. Against films' etch rates it's 27 kJ/mol (30%) off for Si, Ge and their compounds, and 44 (54%) too low for metals' oxides. It orders only 24 of 35 clear pairs of films rightly, and wrongly makes nitride faster than silica in dilute HF, and Ge slower than Si in H₂O₂.", "The etchant's parts start together, and the cost of bringing them together from a dilute bath is left out."], "members": [{"member": "Si(NH₂)₃–NHSiH₃", "PBE0-D3(BJ)": 9.8, "r²SCAN-D4": 5.8, "LC-ωPBE-D3(BJ)": 5.8, "ωB97M-V in C-PCM": 11.4}, {"member": "Si(CH₃)(NH₂)₂–NHSiH₃", "ωB97M-V": -0.5, "PBE0-D3(BJ)": 5.2, "r²SCAN-D4": -1.6, "LC-ωPBE-D3(BJ)": -3.8, "ωB97M-V in C-PCM": 16.1}, {"member": "Si(CH₃)₂(NH₂)–NHSiH₃", "ωB97M-V": 10.6, "PBE0-D3(BJ)": 13.6, "r²SCAN-D4": 11.5, "LC-ωPBE-D3(BJ)": 11.3, "ωB97M-V in C-PCM": 22.1}, {"member": "Si(CH₃)₃–NHSiH₃", "ωB97M-V": 31.6, "PBE0-D3(BJ)": 40.3, "r²SCAN-D4": 37.0, "LC-ωPBE-D3(BJ)": 34.8, "ωB97M-V in C-PCM": 38.8}]}]}